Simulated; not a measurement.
{"formula": "Fr2(OH)Br", "space_group": "P2_1/m", "property": "orbital make-up of the electronic states", "method": {"name": "r²SCAN+rVV10, with Löwdin's projections of the states", "program": "our DFT code", "known_error": "In our tests on 61 crystals, our DFT code and VASP agreed within 0.05 eV on a centre and 1 point on a share nine times in ten, but another choice of orbitals often changes a share by 10 to 60% of itself, and typically moves a centre by 0.1 eV, or by 0.3 for an early metal's d and 0.7 for a metal's p."}, "notes": ["Our DFT code projects the states on free atoms' orbitals, made orthogonal by Löwdin's method, and our own script averages over energy, so counts and shares are approximate.", "A shell's centre is the mean energy of the middle 80% of its filled states, over all its element's atoms, and its marks are the means around their 10% and 90% points. Its count includes its share of the bonds, so a formally empty shell has one too.", "What a shell has below the lowest energy that is counted, as in the 2s bands of N, O and F, is left out, so its count can be short.", "Energies are from the valence-band top, and states are counted down to −12 eV. A shell may have gaps between its marks, so its centre is a mean and needn't be a level. Weight in a distant band can pull a mark far out, and the centre too.", "The shares of the highest filled and the lowest empty state are means over any states that are degenerate with them. Those within 0.3 eV can differ, since a flatter band nearby can outweigh that state.", "These states are calculated without spin–orbit coupling, which would split Br 4p.", "The remaining notes are on the crystal's structure and ground state.", "Nearly all the compounds of Fr from which the hull is built are copies of like elements' compounds, so a missing competing phase is likelier than usual.", "The gap in r²SCAN+rVV10 is typically 20 to 30% too narrow, by our tests."], "caution": "Some of these results are doubtful; see the notes after them.", "structure": {"cell": {"a": 7.266, "b": 4.705, "c": 9.687, "beta": 108.76}, "sites": [["Fr", "2e", 0.2016, 0.25, 0.3834], ["Fr", "2e", 0.2253, 0.25, 0.9612], ["O", "2e", 0.8067, 0.25, 0.8313], ["H", "2e", 0.6664, 0.25, 0.7925], ["Br", "2e", 0.6658, 0.25, 0.3031]], "relaxed_in": "r²SCAN+rVV10", "starting_structure": "a guess, made by putting other elements into another crystal's structure, with its cell estimated from like compounds, by learned potentials and a fit to DFT's volumes"}, "values": {"filled_shells": {"O 2p": {"electrons_per_atom": 5.2, "centre_eV": -1.12, "lower_mark_eV": -4.5, "upper_mark_eV": -0.1}, "H 1s": {"electrons_per_atom": 0.3, "centre_eV": -3.86, "lower_mark_eV": -5.7, "upper_mark_eV": -3.5}, "Br 4p": {"electrons_per_atom": 5.8, "centre_eV": -1.27, "lower_mark_eV": -1.7, "upper_mark_eV": -1.0}}, "shares_within_0.3_eV_of_the_valence_band_top_percent": {"O 2p": 88, "Br 4p": 4, "the rest": 8}, "shares_within_0.3_eV_of_the_conduction_band_bottom_percent": {"H 1s": 1, "Br 4p": 1, "O 2p": 1, "the rest": 97}, "shares_of_the_highest_filled_state_percent": {"O 2p": 85, "Br 4p": 6, "the rest": 8}, "shares_of_the_lowest_empty_state_percent": {"H 1s": 1, "the rest": 99}}, "ground_state": {"method": "r²SCAN+rVV10", "program": "our DFT code", "energy_above_hull_meV_per_atom": 24, "magnetic_order": "none"}, "notes_on_the_results": {"notes": ["The rest of the states lies in shells that aren't named, such as most elements' outer s, or in no orbital, as between the atoms. At the conduction-band bottom it is so large that the named shells are a poor description. Most metals' empty p shells aren't projected on, so their neighbours' counts and shares take in part of that weight."]}, "run_times": {"this_property": ["Our DFT code, r²SCAN+rVV10 single point with density of states (10 atoms, 72 k-points, 576-point k-mesh for the density of states): 29 s on 16 vCPUs (Intel Xeon)."]}}